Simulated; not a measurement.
{"formula": "Gd6CrSi2S14", "space_group": "P1", "property": "effective masses", "method": {"name": "r²SCAN without spin–orbit coupling or phonons, as the bare bands' conductivity masses, averaged over each edge's carriers at 300 K", "program": "The DFT code and BoltzTraP2 26.3.1"}, "notes": ["A carrier's mass is the harmonic mean over directions.", "The distance to the next band is the least at one k-point, among the states within 0.1 eV of the edge.", "Spin–orbit coupling on its heavy atoms can change the masses markedly.", "The moments are held in their order, which a real crystal may have lost at 300 K. Another order, even of nearly the same energy, can halve or double a heavy mass.", "Values are capped at 50 mₑ. A heavier mass is only rough, and the interpolation's noise can make it far too light.", "The remaining notes are on the crystal's structure and ground state.", "r²SCAN can choose the wrong magnetic order, or give one to a crystal that really has none."], "caution": "Some of these results are doubtful; see the notes after them.", "structure": {"cell": {"a": 5.679, "b": 9.876, "c": 9.969, "alpha": 119.41, "beta": 90.36, "gamma": 90.02}, "sites": [["Gd", "1a", 0, 0, 0], ["Gd", "1a", 0.0018, 0.5193, 0.1018], ["Gd", "1a", 0.0045, 0.41, 0.5095], ["Gd", "1a", 0.5039, 0.2888, 0.7445], ["Gd", "1a", 0.5055, 0.8745, 0.2325], ["Gd", "1a", 0.5072, 0.7675, 0.6424], ["Cr", "1a", 0.23, 0.6428, 0.8695], ["Si", "1a", 0.0946, 0.9754, 0.5389], ["Si", "1a", 0.5874, 0.3118, 0.2038], ["S", "1a", 0.2189, 0.3091, 0.2021], ["S", "1a", 0.2398, 0.1219, 0.4591], ["S", "1a", 0.2399, 0.7502, 0.3965], ["S", "1a", 0.2409, 0.0559, 0.7627], ["S", "1a", 0.4628, 0.8838, 0.9602], ["S", "1a", 0.4636, 0.5569, 0.0249], ["S", "1a", 0.4798, 0.4786, 0.6141], ["S", "1a", 0.7258, 0.978, 0.5417], ["S", "1a", 0.7321, 0.2314, 0.98], ["S", "1a", 0.7346, 0.1636, 0.2811], ["S", "1a", 0.735, 0.5372, 0.3465], ["S", "1a", 0.98, 0.8091, 0.1286], ["S", "1a", 0.9964, 0.7269, 0.7141], ["S", "1a", 0.9986, 0.4016, 0.786]], "relaxed_in": "r²SCAN", "starting_structure": "a guess, made by putting other elements into another crystal's structure, and relaxing or resizing it with learned potentials"}, "values": {"electron_mass_mₑ": 5.4, "electron_masses_by_direction_mₑ": {"at 7° from the normal to the bc plane": 3.4, "at 8° from [01−1]": 5.2, "at 5° from [011]": 16}, "electron_density_of_states_mass_mₑ": 5.4, "effective_density_of_conduction_states_at_300_K_per_cm3": 3.1e+20, "distance_to_the_next_conduction_band_of_its_spin_eV": 0.01, "hole_mass_mₑ": 39, "hole_masses_by_direction_mₑ": {"at 12° from a": 22, "at 10° from [011]": 41, "at 12° from [1−11]": "over 50"}, "hole_density_of_states_mass_mₑ": 11, "effective_density_of_valence_states_at_300_K_per_cm3": 8.9e+20, "distance_to_the_next_valence_band_of_its_spin_eV": 1.31}, "ground_state": {"method": "r²SCAN", "program": "dft", "energy_above_hull_meV_per_atom": 0, "magnetic_order": "antiferromagnetic"}, "notes_on_the_results": {"notes": ["Holes: 22.1 mₑ at 12° from a, 41.2 at 10° from [011] and 120 at 12° from [1−11], with a harmonic mean of 38.5. Their density-of-states mass, with all bands and valleys, is 10.8 mₑ. At the edge's own wavevector, the next band of its spin lies 1.35 eV lower. Among the states within 0.1 eV of the edge, that vertical distance falls to about 1.31 eV.", "The gap of these bands, 0.55 eV, is well under HSE06's, 1.65, but HSE06 can overstate the gaps of such compounds, so either may be the nearer.", "The real crystal may be a metal, without these band edges.", "The magnetic cell is twice as large as the crystal's primitive cell. That folds the bands, so the next band can be the same one, brought from another wavevector.", "The remaining notes are on the crystal's structure and ground state.", "The crystal's relaxation began in space group P3 with 23 atoms in the primitive cell, and didn't keep that symmetry.", "Without a U, the gap in r²SCAN of a compound with moments on an open d shell can be several times too narrow."], "on_the_method": {"known_error": "We have no test on magnets or on bands as narrow as its electrons' and holes', whose masses depend strongly on the functional, and whose real carriers often hop as small polarons."}}, "run_times": {"this_property": ["r²SCAN single point with band energies, 7 runs (46 atoms, 64 k-points, spin-polarised): from 9.5 min (bands at 36 k-points) to 23 min (bands at 160 k-points) on 16 vCPUs (Intel Xeon), summing to 1.9 h.", "BoltzTraP2, band interpolation and Boltzmann transport (46 atoms, 58 bands, 369 irreducible k-points): 11 s on 4 vCPUs (Intel Xeon).", "Together these used 31 vCPU-hours."]}}